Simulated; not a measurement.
{"formula": "NbAt4", "space_group": "C2/m", "property": "orbital make-up of the electronic states", "method": {"name": "r²SCAN+rVV10, with Löwdin's projections of the states", "program": "our DFT code", "known_error": "In our tests on 61 crystals, our DFT code and VASP agreed within 0.05 eV on a centre and 1 point on a share nine times in ten, but another choice of orbitals often changes a share by 10 to 60% of itself, and typically moves a centre by 0.1 eV, or by 0.3 for an early metal's d and 0.7 for a metal's p."}, "notes": ["Our DFT code projects the states on free atoms' orbitals, made orthogonal by Löwdin's method, and our own script averages over energy, so counts and shares are approximate.", "A shell's centre is the mean energy of the middle 80% of its filled states, over all its element's atoms, and its marks are the means around their 10% and 90% points. Its count includes its share of the bonds, so a formally empty shell has one too.", "Energies are from the valence-band top, and states are counted down to −17 eV. A shell may have gaps between its marks, so its centre is a mean and needn't be a level. Weight in a distant band can pull a mark far out, and the centre too.", "The shares of the highest filled and the lowest empty state are means over any states that are degenerate with them. Those within 0.3 eV can differ, since a flatter band nearby can outweigh that state.", "The rest of the states lies in shells that aren't named, such as most elements' outer s, or in no orbital, as between the atoms. Most metals' empty p shells aren't projected on, so their neighbours' counts and shares take in part of that weight.", "These states are calculated without spin–orbit coupling, which would split At 6p, and could mix or swap the make-up of the band edges.", "The remaining notes are on the crystal's structure and ground state.", "Nearly all the compounds of At from which the hull is built are copies of like elements' compounds, so a missing competing phase is likelier than usual.", "Spin–orbit coupling, left out unless a result names it, is strong in At. In our r²SCAN tests it raised four astatides' formation energies by 0.2 eV per At atom, lowered KAtF₄'s by as much, and narrowed the astatides' gaps by up to 0.9 eV.", "With spin–orbit coupling a gap in r²SCAN+rVV10 is usually too narrow, so it needn't be nearer the real one than the gap without."], "caution": "The crystal's structure or ground state is in some doubt; see the notes after the results.", "values": {"filled_shells": {"Nb 4d": {"electrons_per_atom": 4.1, "centre_eV": -2.59, "lower_mark_eV": -6.0, "upper_mark_eV": -0.6}, "At 6p": {"electrons_per_atom": 5.1, "centre_eV": -2.56, "lower_mark_eV": -4.4, "upper_mark_eV": -0.8}}, "shares_within_0.3_eV_of_the_valence_band_top_percent": {"At 6p": 94, "Nb 4d": 5, "the rest": 1}, "shares_within_0.3_eV_of_the_conduction_band_bottom_percent": {"Nb 4d": 67, "At 6p": 30, "the rest": 2}, "shares_of_the_highest_filled_state_percent": {"At 6p": 99, "Nb 4d": 1}, "shares_of_the_lowest_empty_state_percent": {"Nb 4d": 67, "At 6p": 31, "the rest": 3}}, "structure": {"cell": {"a": 13.57, "b": 7.932, "c": 9.636, "beta": 131.51}, "sites": [["Nb", "4g", 0, 0.209, 0], ["At", "4i", 0.2243, 0, 0.1761], ["At", "4i", 0.3073, 0, 0.8461], ["At", "8j", 0.0388, 0.2444, 0.324]], "relaxed_in": "r²SCAN+rVV10", "starting_structure": "a guess, made by putting other elements into another crystal's structure, with its cell estimated from like compounds, by learned potentials and a fit to DFT's volumes"}, "ground_state": {"method": "r²SCAN+rVV10", "program": "our DFT code", "energy_above_hull_meV_per_atom": 0, "magnetic_order": "none"}, "notes_on_the_results": {"notes": ["The remaining notes are on the crystal's structure and ground state.", "One compound that might be among its lowest competing phases, Nb₆At₁₁ (structure by analogy, space group Pccn, with 68 atoms in its primitive cell), went uncalculated, so the energy above the hull may be too low.", "In r²SCAN+rVV10, a gap as narrow as this crystal's is often half the real one, or less.", "Spin–orbit coupling takes the ground state's density of states at the Fermi level from 0.00 to 0.56 per eV per atom."]}, "run_times": {"this_property": ["Our DFT code, r²SCAN+rVV10 single point with density of states (10 atoms, 5×5×5 k-mesh, 9×9×9 k-mesh for the density of states): 87 s on 16 vCPUs (Intel Xeon)."]}}